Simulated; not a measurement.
{"formula": "PtV2Te6", "space_group": "C2/m", "property": "orbital make-up of the electronic states", "method": {"name": "r²SCAN+rVV10, with Löwdin's projections of the states", "program": "our DFT code", "known_error": "In our tests on 61 crystals, our DFT code and VASP agreed within 0.05 eV on a centre and 1 point on a share nine times in ten, but another choice of orbitals often changes a share by 10 to 60% of itself, and typically moves a centre by 0.1 eV, or by 0.3 for an early metal's d and 0.7 for a metal's p."}, "notes": ["Our DFT code projects the states on free atoms' orbitals, made orthogonal by Löwdin's method, and our own script averages over energy, so counts and shares are approximate.", "A shell's centre is the mean energy of the middle 80% of its filled states, over all its element's atoms, and its marks are the means around their 10% and 90% points. Its count includes its share of the bonds, so a formally empty shell has one too.", "Energies are from the Fermi level, and states are counted down to −12 eV, or −17 for V 3d, Te 5s and Te 5p. A shell may have gaps between its marks, so its centre is a mean and needn't be a level. Weight in a distant band can pull a mark far out, and the centre too.", "Densities of states are of both spins, and are converged to about 5%, except beside narrow peaks and in dips. Those at the Fermi level are averaged over about 0.1 eV, so beside a steep edge they take in its tail.", "The rest of the states lies in shells that aren't named, such as most elements' outer s, or in no orbital, as between the atoms. Most metals' empty p shells aren't projected on, so their neighbours' counts and shares take in part of that weight.", "These states are calculated without spin–orbit coupling, which would split Pt 5d and Te 5p."], "caution": "The crystal's structure or ground state is in some doubt; see the notes after the results.", "structure": {"cell": {"a": 13.454, "b": 3.461, "c": 11.034, "beta": 116.5}, "sites": [["Pt", "2a", 0, 0, 0], ["V", "4i", 0.3262, 0, 0.7107], ["Te", "4i", -0.0039, 0, 0.7606], ["Te", "4i", 0.2161, 0, 0.1277], ["Te", "4i", 0.3351, 0, 0.4574]], "relaxed_in": "r²SCAN+rVV10", "starting_structure": "a guess, made by putting other elements into a structure that a learned potential had relaxed, and scaling its cell"}, "values": {"filled_shells": {"Pt 5d": {"electrons_per_atom": 9.0, "centre_eV": -3.29, "lower_mark_eV": -5.3, "upper_mark_eV": -1.4}, "V 3d": {"electrons_per_atom": 4.0, "centre_eV": -1.8, "lower_mark_eV": -5.0, "upper_mark_eV": -0.5}, "Te 5s": {"electrons_per_atom": 1.9, "centre_eV": -11.54, "lower_mark_eV": -12.9, "upper_mark_eV": -7.1}, "Te 5p": {"electrons_per_atom": 4.2, "centre_eV": -3.26, "lower_mark_eV": -5.7, "upper_mark_eV": -1.0}}, "states_at_the_fermi_level_per_eV_per_atom": 0.25, "mean_states_per_eV_per_atom_in_ranges_from_the_fermi_level": {"−1.5 to 0 eV": 0.77, "−0.3 to 0 eV": 0.31, "0 to 0.3 eV": 0.44, "0 to 1.5 eV": 0.65}, "shares_at_the_fermi_level_percent": {"V 3d": 52, "Te 5p": 37, "Pt 5d": 5, "Te 5s": 1, "the rest": 6}, "states_at_the_fermi_level_per_eV_per_atom_of_its_element": {"Pt 5d": 0.1, "V 3d": 0.58, "Te 5s": 0.003, "Te 5p": 0.14}}, "ground_state": {"method": "r²SCAN+rVV10", "program": "our DFT code", "energy_above_hull_meV_per_atom": 191, "magnetic_order": "antiferromagnetic"}, "notes_on_the_results": {"notes": ["Within 1.5 eV of the Fermi level the density of states, per eV and atom and averaged over about 0.1 eV, is highest (1.23) at −1.20 eV. Within 1.5 eV of the Fermi level it is lowest (0.24) at −0.05 eV.", "The remaining notes are on the crystal's structure and ground state.", "DFT often gives a metal weak moments that the real one lacks, so this one's may not be real."]}, "run_times": {"this_property": ["Our DFT code, r²SCAN+rVV10 single point with density of states (18 atoms, 144 k-points, 700-point k-mesh for the density of states, spin-polarised): 8.7 min on 16 vCPUs (Intel Xeon)."]}}